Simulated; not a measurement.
{"material": "P4₂/mnm GeO₂(100) on Pnnm InS(010)", "family": "junctions of semiconductors and insulators", "design": {"substrate": "InS", "film": "GeO2", "fit": 1}, "method": "One abrupt interface between two stoichiometric slabs in vacuum, at 0 K, with the film strained to the substrate. Indices are on the axes of each space group's standard setting. Each crystal was relaxed beforehand in r²SCAN+rVV10 in VASP. The learned potential PET-MAD ranked its faces and endings, and with D3 chose the arrangement, and but for magnetic metals and some other magnets set the film's thinning and inner displacements and each slab's far face, which DFT holds as they are. r²SCAN+rVV10 in our DFT code (PAW, 480 eV, dipole correction) relaxed up to 6 Å on each side of the interface, and the same atoms of each slab alone, for up to three pairs of endings. The values are those of the pair with the highest work of separation less the cost of its two cuts, which is the potential's less what the bare slabs gain in DFT. Band edges are those of the unstrained bulk crystals in HSE06, plus any spin–orbit shift from r²SCAN in VASP, lined up by the atoms' potentials in each slab's middle, and followed to the interface along any field there.", "check_against_measurements": {"summary": "The valence offsets were compared with published measurements on 103 pairs, whatever face was measured, and the conduction offsets on 40, many of them derived from measured gaps. They were 0.91 and 0.93 eV off (root mean square). Half of the valence offsets were within 0.38 eV, but 19 missed by over 1 eV, and the worst by 3.9 eV. Sorted afterwards, those with a face that is said to be made neutral by a partly filled plane, or with a warning of a field, did no better than predicting no change, and those with a gap of over 6 eV were about 1.2 eV off. The work and the dipole are unchecked. About a fifth of the library was added after this comparison: most of its magnets, ordered alloys and semimetals, every crystal of over 24 atoms, and those with Pr, Nd or a noble gas.", "properties": {"valence offset": {"bar": "missed, with a mean error in a change of 0.92 eV, against a bar of 0.35 and 1.76 for predicting no change", "least_change_taken_as_resolved": "0.95 eV"}, "conduction offset": {"bar": "missed, with a mean error in a change of 0.70 eV, against a bar of 0.35 and 1.42 for predicting no change", "least_change_taken_as_resolved": "0.95 eV"}}}, "warnings": ["Nothing tests how far the two crystals would react in time, or whether this interface could be grown. Other faces, endings or oxygen contents can give very different values."], "substrate": {"formula": "InS", "space_group": "Pnnm", "lattice_lengths_A": [4.488, 10.7, 3.954], "face": "(010)", "cells_in_the_ending": 1, "outer_planes_before_relaxing": "S, In at 0.4 Å, In at 2.9 Å", "on_the_relaxed_bare_face": "each element's outermost atom lies at a depth of 0.0 Å for S and 1.0 Å for In", "hse06_gap_eV": 1.89, "r2scan_rvv10_gap_without_spin_orbit_coupling_eV": 1.48, "spin_orbit_coupling_included": true, "bare_ionisation_energy_eV": 6.91, "bare_electron_affinity_eV": 5.02}, "film": {"formula": "GeO2", "space_group": "P4_2/mnm", "lattice_lengths_A": [4.4, 4.4, 2.875], "face": "(100)", "cells_in_the_ending": 1, "outer_planes_before_relaxing": "O, Ge at 0.9 Å, O at 1.7 Å, O at 2.2 Å", "on_the_relaxed_bare_face": "each element's outermost atom lies at a depth of 0.0 Å for O and 1.0 Å for Ge", "note": "The lattice lengths are the unstrained crystal's, and the bare levels the strained film's.", "hse06_gap_eV": 3.75, "r2scan_rvv10_gap_without_spin_orbit_coupling_eV": 2.51, "spin_orbit_coupling_included": true, "bare_ionisation_energy_eV": 9.49, "bare_electron_affinity_eV": 5.74}, "fit": "4 cells of GeO₂(100) on 3 of InS(010), with [010] along [100], in 53.2 Å² and 156 atoms; the film is strained by +3.1% and +2.0% in the plane and −2.4% along its normal", "values": {"valence_offset_eV": -2.07, "conduction_offset_eV": -0.21, "work_of_separation_J_per_m2": 1.1, "shortest_distance_across_A": 2.12, "interface_dipole_eV": 0.51, "alignment": "staggered (type II), with the lower conduction edge in GeO₂ and the higher valence edge in InS"}, "standard_errors": {}, "definitions": {"valence_offset_eV": "The film's valence edge less the substrate's.", "conduction_offset_eV": "The film's conduction edge less the substrate's.", "work_of_separation_J_per_m2": "The energy to part the interface into two relaxed slabs, with the film still strained.", "shortest_distance_across_A": "The shortest distance between an atom of the substrate and one of the film.", "interface_dipole_eV": "How far joining raises the film's levels against the substrate's, from where a common vacuum level puts them."}, "search": ["the learned potential PET-MAD, with D3's dispersion, relaxed 32 placings, and has a work of separation of 1.01 J/m² for this one", "InS ends, before relaxing and in one cell of its face, in S, In at 0.4 Å, In at 2.9 Å", "GeO₂ ends, before relaxing and in one cell of its face, in O, Ge at 0.9 Å, O at 1.7 Å, O at 2.2 Å"], "other_endings": [], "bonding": "shortest distance across 2.12 Å (O–In, the film's atom first); contacts within 1.17 times their covalent radii and 0.7 Å of both atoms' shortest: O–In 7.5 per nm² at 2.12–2.27 Å, Ge–S 5.6 per nm² at 2.38–2.44 Å", "structure": {"cell_A": [[0.0, 4.488, 0.0], [-11.863, 0.0, 0.0], [0.0, 0.0, 57.6]], "symbols": "S In In S S In In S S In In S S In In S S In In S S In In S S In In S S In In S S In In S S In In S S In In S S In In S S In In S S In In S S In In S O Ge O O Ge O O Ge O O Ge O O Ge O O Ge O O Ge O O Ge O O Ge O O Ge O O Ge O O Ge O O Ge O O Ge O O Ge O O Ge O O Ge O O Ge O O Ge O O Ge O O Ge O O Ge O O Ge O O Ge O O Ge O O Ge O O Ge O O Ge O O Ge O O Ge O O Ge O O Ge O", "substrate_atoms": 60, "positions_from_the_learned_potential_A": [[-5.95, 1.84, 7.09], [-7.93, 0.79, 8.07], [-7.91, 3.92, 10.5], [-5.93, 2.33, 10.84], [-7.91, 0.08, 12.93], [-5.93, 1.68, 13.3], [-5.93, 2.8, 15.85], [-7.91, 4.4, 16.21], [-5.93, 2.16, 18.28], [-7.91, 0.56, 18.64], [-7.91, 3.93, 21.2], [-5.93, 2.33, 21.56], [-7.91, 0.08, 23.63], [-5.93, 1.68, 23.99], [-5.93, 2.8, 26.55], [-7.91, 4.4, 26.91], [-5.97, 2.13, 28.99], [-7.91, 0.47, 29.43], [-7.9, 3.88, 32.12], [-5.66, 2.33, 32.31], [-1.99, 1.84, 7.09], [-3.97, 0.79, 8.07], [-3.95, 3.92, 10.5], [-1.98, 2.33, 10.84], [-3.95, 0.08, 12.93], [-1.98, 1.68, 13.3], [-1.98, 2.8, 15.85], [-3.95, 4.4, 16.21], [-1.98, 2.16, 18.28], [-3.95, 0.56, 18.64], [-3.95, 3.93, 21.2], [-1.98, 2.33, 21.56], [-3.95, 0.08, 23.63], [-1.98, 1.68, 23.99], [-1.98, 2.8, 26.55], [-3.95, 4.4, 26.91], [-1.98, 2.19, 28.96], [-3.95, 0.61, 29.32], [-3.86, 3.9, 31.76], [-1.97, 2.32, 32.24], [-9.9, 1.84, 7.09], [-0.02, 0.79, 8.07], [-11.86, 3.92, 10.5], [-9.89, 2.33, 10.84], [0.0, 0.08, 12.93], [-9.89, 1.68, 13.3], [-9.89, 2.8, 15.85], [0.0, 4.4, 16.21], [-9.89, 2.16, 18.28], [0.0, 0.56, 18.64], [0.0, 3.93, 21.2], [-9.89, 2.33, 21.56], [0.0, 0.08, 23.63], [-9.89, 1.68, 23.99], [-9.89, 2.8, 26.55], [0.0, 4.4, 26.91], [-9.85, 2.13, 28.99], [-0.01, 0.61, 29.32], [-0.08, 3.9, 31.76], [-10.15, 2.33, 32.31], [-10.88, 2.84, 50.51], [-0.49, 3.33, 49.55], [-10.87, 4.41, 48.76], [-0.49, 2.07, 48.23], [-10.87, 1.18, 47.39], [-0.49, 0.34, 46.54], [-10.87, 2.58, 46.11], [-0.49, 3.42, 45.25], [-10.87, 4.27, 44.39], [-0.49, 2.03, 43.96], [-10.87, 1.18, 43.1], [-0.49, 0.33, 42.25], [-10.87, 2.58, 41.82], [-0.49, 3.42, 40.96], [-10.87, 4.27, 40.1], [-0.49, 2.03, 39.67], [-10.87, 1.18, 38.81], [-0.5, 0.35, 37.92], [-10.89, 2.57, 37.48], [-0.5, 3.47, 36.59], [-10.83, 4.33, 35.8], [-0.45, 2.16, 35.19], [-10.78, 1.18, 34.42], [-0.37, 0.35, 33.62], [-1.98, 2.84, 50.51], [-3.46, 3.33, 49.55], [-1.97, 4.41, 48.76], [-3.46, 2.07, 48.23], [-1.97, 1.18, 47.39], [-3.46, 0.34, 46.54], [-1.97, 2.58, 46.11], [-3.46, 3.42, 45.25], [-1.97, 4.27, 44.39], [-3.46, 2.03, 43.96], [-1.97, 1.18, 43.1], [-3.46, 0.33, 42.25], [-1.97, 2.58, 41.82], [-3.46, 3.42, 40.96], [-1.97, 4.27, 40.1], [-3.46, 2.03, 39.67], [-1.97, 1.18, 38.81], [-3.45, 0.35, 37.92], [-1.97, 2.59, 37.42], [-3.45, 3.47, 36.59], [-1.97, 4.36, 35.72], [-3.5, 2.16, 35.19], [-1.97, 1.22, 34.39], [-3.57, 0.35, 33.62], [-4.94, 2.84, 50.51], [-6.43, 3.33, 49.55], [-4.94, 4.41, 48.76], [-6.42, 2.07, 48.23], [-4.94, 1.18, 47.39], [-6.42, 0.34, 46.54], [-4.94, 2.58, 46.11], [-6.42, 3.42, 45.25], [-4.94, 4.27, 44.39], [-6.42, 2.03, 43.96], [-4.94, 1.18, 43.1], [-6.42, 0.33, 42.25], [-4.94, 2.58, 41.82], [-6.42, 3.42, 40.96], [-4.94, 4.27, 40.1], [-6.42, 2.03, 39.67], [-4.94, 1.18, 38.81], [-6.4, 0.33, 37.97], [-4.91, 2.57, 37.48], [-6.39, 3.42, 36.74], [-4.98, 4.33, 35.8], [-6.47, 2.12, 35.34], [-5.03, 1.17, 34.42], [-6.63, 0.3, 33.75], [-7.91, 2.84, 50.51], [-9.39, 3.33, 49.55], [-7.9, 4.41, 48.76], [-9.39, 2.07, 48.23], [-7.9, 1.18, 47.39], [-9.39, 0.34, 46.54], [-7.91, 2.58, 46.11], [-9.39, 3.42, 45.25], [-7.91, 4.27, 44.39], [-9.39, 2.03, 43.96], [-7.9, 1.18, 43.1], [-9.39, 0.33, 42.25], [-7.91, 2.58, 41.82], [-9.39, 3.42, 40.96], [-7.91, 4.27, 40.1], [-9.39, 2.03, 39.67], [-7.9, 1.18, 38.81], [-9.41, 0.33, 37.98], [-7.9, 2.53, 37.54], [-9.42, 3.42, 36.74], [-7.9, 4.27, 36.02], [-9.34, 2.12, 35.34], [-7.9, 1.06, 34.8], [-9.17, 0.3, 33.75]], "relaxed_positions_A": [[-5.95, 1.84, 7.09], [-7.93, 0.79, 8.07], [-7.91, 3.92, 10.5], [-5.93, 2.33, 10.84], [-7.91, 0.08, 12.93], [-5.93, 1.68, 13.3], [-5.93, 2.8, 15.85], [-7.91, 4.4, 16.21], [-5.93, 2.16, 18.28], [-7.91, 0.56, 18.64], [-7.91, 3.93, 21.2], [-5.93, 2.33, 21.56], [-7.91, 0.08, 23.63], [-5.93, 1.68, 23.99], [-5.93, 2.8, 26.55], [-7.91, 4.4, 26.91], [-5.98, 2.14, 28.99], [-7.91, 0.45, 29.42], [-7.91, 3.88, 32.14], [-5.63, 2.33, 32.35], [-1.99, 1.84, 7.09], [-3.97, 0.79, 8.07], [-3.95, 3.92, 10.5], [-1.98, 2.33, 10.84], [-3.95, 0.08, 12.93], [-1.98, 1.68, 13.3], [-1.98, 2.8, 15.85], [-3.95, 4.4, 16.21], [-1.98, 2.16, 18.28], [-3.95, 0.56, 18.64], [-3.95, 3.93, 21.2], [-1.98, 2.33, 21.56], [-3.95, 0.08, 23.63], [-1.98, 1.68, 23.99], [-1.98, 2.8, 26.55], [-3.95, 4.4, 26.91], [-1.98, 2.2, 28.96], [-3.95, 0.62, 29.31], [-3.85, 3.91, 31.75], [-1.97, 2.32, 32.27], [-9.9, 1.84, 7.09], [-0.02, 0.79, 8.07], [-11.86, 3.92, 10.5], [-9.89, 2.33, 10.84], [0.0, 0.08, 12.93], [-9.89, 1.68, 13.3], [-9.89, 2.8, 15.85], [0.0, 4.4, 16.21], [-9.89, 2.16, 18.28], [0.0, 0.56, 18.64], [0.0, 3.93, 21.2], [-9.89, 2.33, 21.56], [0.0, 0.08, 23.63], [-9.89, 1.68, 23.99], [-9.89, 2.8, 26.55], [0.0, 4.4, 26.91], [-9.84, 2.14, 29.0], [-0.01, 0.62, 29.3], [-0.1, 3.92, 31.75], [-10.18, 2.33, 32.35], [-10.88, 2.86, 50.5], [-0.5, 3.35, 49.54], [-10.87, 4.43, 48.75], [-0.49, 2.09, 48.22], [-10.87, 1.2, 47.39], [-0.49, 0.36, 46.53], [-10.87, 2.6, 46.1], [-0.49, 3.44, 45.24], [-10.87, 4.29, 44.38], [-0.49, 2.05, 43.95], [-10.87, 1.2, 43.1], [-0.49, 0.35, 42.24], [-10.87, 2.59, 41.81], [-0.49, 3.44, 40.95], [-10.87, 4.29, 40.09], [-0.49, 2.05, 39.66], [-10.87, 1.2, 38.8], [-0.5, 0.35, 37.94], [-10.89, 2.59, 37.49], [-0.5, 3.48, 36.58], [-10.83, 4.34, 35.81], [-0.45, 2.17, 35.21], [-10.78, 1.18, 34.41], [-0.38, 0.35, 33.64], [-1.98, 2.86, 50.5], [-3.46, 3.35, 49.54], [-1.97, 4.43, 48.75], [-3.46, 2.09, 48.22], [-1.97, 1.2, 47.39], [-3.46, 0.36, 46.53], [-1.97, 2.6, 46.1], [-3.46, 3.44, 45.24], [-1.97, 4.29, 44.38], [-3.46, 2.05, 43.95], [-1.97, 1.2, 43.1], [-3.46, 0.35, 42.24], [-1.97, 2.59, 41.81], [-3.46, 3.44, 40.95], [-1.97, 4.29, 40.09], [-3.46, 2.05, 39.66], [-1.97, 1.2, 38.8], [-3.45, 0.35, 37.94], [-1.97, 2.6, 37.44], [-3.45, 3.48, 36.58], [-1.98, 4.37, 35.74], [-3.49, 2.17, 35.21], [-1.97, 1.23, 34.39], [-3.56, 0.35, 33.64], [-4.94, 2.86, 50.5], [-6.43, 3.35, 49.54], [-4.94, 4.43, 48.75], [-6.42, 2.09, 48.22], [-4.94, 1.2, 47.39], [-6.42, 0.36, 46.53], [-4.94, 2.6, 46.1], [-6.42, 3.44, 45.24], [-4.94, 4.29, 44.38], [-6.42, 2.05, 43.95], [-4.94, 1.2, 43.1], [-6.42, 0.35, 42.24], [-4.94, 2.59, 41.81], [-6.42, 3.44, 40.95], [-4.94, 4.29, 40.09], [-6.42, 2.05, 39.66], [-4.94, 1.2, 38.8], [-6.4, 0.34, 37.99], [-4.92, 2.58, 37.5], [-6.39, 3.43, 36.72], [-4.97, 4.35, 35.82], [-6.47, 2.14, 35.36], [-5.02, 1.19, 34.42], [-6.63, 0.3, 33.78], [-7.91, 2.86, 50.5], [-9.39, 3.35, 49.54], [-7.91, 4.43, 48.75], [-9.39, 2.09, 48.22], [-7.91, 1.2, 47.39], [-9.39, 0.36, 46.53], [-7.91, 2.6, 46.1], [-9.39, 3.44, 45.24], [-7.91, 4.29, 44.38], [-9.39, 2.05, 43.95], [-7.91, 1.2, 43.1], [-9.39, 0.35, 42.24], [-7.91, 2.59, 41.81], [-9.39, 3.44, 40.95], [-7.91, 4.29, 40.09], [-9.39, 2.05, 39.66], [-7.91, 1.2, 38.8], [-9.41, 0.34, 37.99], [-7.9, 2.55, 37.55], [-9.42, 3.43, 36.73], [-7.9, 4.3, 36.04], [-9.34, 2.13, 35.36], [-7.9, 1.08, 34.8], [-9.18, 0.29, 33.78]], "largest_force_eV_per_A": 0.159}, "run_times": ["structure search with the learned potential PET-MAD and D3 (156 atoms): 553 s on 16 vCPUs (AMD EPYC).", "r²SCAN+rVV10 potentials and edges of a bulk crystal in our DFT code, 2 runs (6 to 8 atoms): 4 to 10 s each on 16 vCPUs (AMD EPYC, Intel Xeon).", "HSE06 band edges of a bulk crystal in our DFT code, 2 runs (6 to 8 atoms): 5 to 8 s each on 16 vCPUs (AMD EPYC).", "r²SCAN+rVV10 relaxation of a slab in our DFT code, 3 runs (60 to 156 atoms): 67 to 867 s each on 16 vCPUs (AMD EPYC).", "r²SCAN+rVV10 single point of a slab in our DFT code, 3 runs (60 to 156 atoms): 46 to 336 s each on 16 vCPUs (AMD EPYC, Intel Xeon)."]}